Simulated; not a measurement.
{"material": "Cmcm YGe(001) on Fm-3m AgCl(100)", "family": "metals on semiconductors and insulators", "design": {"substrate": "AgCl", "film": "YGe", "fit": 1}, "method": "One abrupt interface between two stoichiometric slabs in vacuum, at 0 K, with the film strained to the substrate. Indices are on the axes of each space group's standard setting. Each crystal was relaxed beforehand in r²SCAN+rVV10 in VASP. The learned potential PET-MAD ranked its faces and endings, and with D3 chose the arrangement, and but for magnetic metals and some other magnets set the film's thinning and inner displacements and each slab's far face, which DFT holds as they are. r²SCAN+rVV10 in our DFT code (PAW, 480 eV, dipole correction) relaxed up to 6 Å on each side of the interface, and the same atoms of each slab alone, for up to three pairs of endings. The values are those of the pair with the highest work of separation less the cost of its two cuts, which is the potential's less what the bare slabs gain in DFT. Band edges are those of the unstrained bulk crystals in HSE06, plus any spin–orbit shift from r²SCAN in VASP, lined up by the atoms' potentials in each slab's middle, and followed to the interface along any field there.", "check_against_measurements": {"summary": "The barriers were compared with published measurements on 249 pairs, whatever face was measured and with a pair's two barriers related by its measured gap, and were 0.45 eV off for electrons and 0.53 for holes (root mean square), with the largest misses on wide gaps. Their differences between two substrates under one metal beat predicting none, though for electrons only narrowly without the gaps of over 5 eV, but those between two metals on one substrate didn't: they were 0.44 eV off against 0.38, though 70% of those measured at 0.2 eV or more had the right sign. The works were compared with those of 62 pairs, mostly from liquid drops on ceramics or glass and then raised by 28% (the median by which the solid metals' calculated surface energies exceed their liquids' measured surface tensions), and were 0.76 J/m² too high on average, most of all on nitrides, SiC and diamond, and their differences were worse than predicting none (1.04 against 0.54 J/m²). The dipole is unchecked. Where two metals' barriers were calculated to differ by 0.65 eV or more, the measured difference was typically a third of that, so a ranking of metals is the calculation's, and may not hold in real contacts. The 25 electron barriers that were calculated at 0.6 eV or less, with 1.5 eV or more for holes, were 0.5 eV too low on average. About a fifth of the library was added after this comparison: most of its magnets, ordered alloys and semimetals, every crystal of over 24 atoms, and those with Pr, Nd or a noble gas. Eleven electron barriers with those metals, seven of them Cr's, were then 0.77 eV off, or 0.43 without Cr on BN, which was 2.2 eV too low. Three more were stopped unfinished.", "properties": {"electron barrier": {"bar": "missed, with an error in a change of substrate of 0.63 eV, against a bar of 0.40 and 1.31 for predicting no change", "least_change_taken_as_resolved": "0.65 eV"}, "hole barrier": {"bar": "missed, with an error in a change of substrate of 0.80 eV, against a bar of 0.40 and 1.71 for predicting no change", "least_change_taken_as_resolved": "0.8 eV"}}, "failed": {"a barrier's change between two metals on one substrate": "an error of 0.44 eV, against a bar of 0.40 and 0.38 for predicting no change", "work of separation": "an error in a change of 1.04 J/m², against a bar of 0.45 and 0.54 for predicting no change"}}, "known_limit": "Against measurements of liquid metals on crystals with a gap, this method's works of separation did worse than predicting no change. They are those of ideal, clean faces, and can be many times the measured ones, above all on diamond, SiC and nitrides. Our DFT code often warns that a k-mesh, which is shifted off Γ, lacks the crystal's symmetry. For 107 bulk crystals with that warning, the HSE06 gaps were within 0.1 eV of VASP's. Its effect on the slabs is untested.", "warnings": ["Nothing tests how far the two crystals would react in time, or whether this interface could be grown. Other faces, endings or oxygen contents can give very different values."], "caution": "Some of these results are doubtful; see the notes after them.", "substrate": {"formula": "AgCl", "space_group": "Fm-3m", "lattice_lengths_A": [5.502, 5.502, 5.502], "face": "(100)", "cells_in_the_ending": 1, "outer_planes_before_relaxing": "AgCl, AgCl at 2.8 Å", "on_the_relaxed_bare_face": "each element's outermost atom lies at a depth of 0.0 Å for Cl and 0.4 Å for Ag", "hse06_gap_eV": 2.36, "r2scan_rvv10_gap_without_spin_orbit_coupling_eV": 1.42, "spin_orbit_coupling_included": true, "bare_ionisation_energy_eV": 6.34, "bare_electron_affinity_eV": 3.98}, "film": {"formula": "YGe", "space_group": "Cmcm", "lattice_lengths_A": [4.276, 10.685, 3.942], "face": "(001)", "cells_in_the_ending": 1, "outer_planes_before_relaxing": "YGe, YGe at 2.0 Å", "on_the_relaxed_bare_face": "each element's outermost atom lies at a depth of 0.0 Å for Ge and 0.1 Å for Y", "note": "The lattice lengths are the unstrained crystal's, and the bare levels the strained film's.", "bare_work_function_eV": 3.24}, "fit": "2 cells of YGe(001) on 3 of AgCl(100), with [1-10] along [001], in 45.4 Å² and 72 atoms; the film is strained by +4.3% and −4.8% in the plane and +0.0% along its normal", "values": {"electron_barrier_eV": -0.02, "hole_barrier_eV": 2.37, "work_of_separation_J_per_m2": 1.7, "shortest_distance_across_A": 2.6, "interface_dipole_eV": -0.73}, "standard_errors": {"electron_barrier_eV": 0.2, "hole_barrier_eV": 0.2, "interface_dipole_eV": 0.2}, "definitions": {"electron_barrier_eV": "The substrate's conduction edge less the Fermi level.", "hole_barrier_eV": "The Fermi level less the substrate's valence edge.", "work_of_separation_J_per_m2": "The energy to part the interface into two relaxed slabs, with the film still strained.", "shortest_distance_across_A": "The shortest distance between an atom of the substrate and one of the film.", "interface_dipole_eV": "How far joining raises the film's levels against the substrate's, from where a common vacuum level puts them.", "standard_errors": "Rough allowances for tied endings, a field in a slab, charge in r²SCAN's bands or a semimetal's gap on the k-mesh. They aren't statistical, and leave out the method's own error."}, "search": ["the learned potential PET-MAD, with D3's dispersion, relaxed 32 placings, and has a work of separation of 1.82 J/m² for this one", "AgCl ends, before relaxing and in one cell of its face, in AgCl, AgCl at 2.8 Å", "YGe ends, before relaxing and in one cell of its face, in YGe, YGe at 2.0 Å"], "other_endings": [], "bonding": "shortest distance across 2.60 Å (Ge–Ag, the film's atom first); contacts within 1.17 times their covalent radii and 0.7 Å of both atoms' shortest: Ge–Ag 8.8 per nm² at 2.60–2.68 Å, Y–Cl 8.8 per nm² at 2.69–2.80 Å, Y–Ag 8.8 per nm² at 3.02–3.24 Å", "structure": {"cell_A": [[3.891, 3.891, 0.0], [-7.781, 3.891, 0.0], [0.0, 0.0, 44.8]], "symbols": "Ag Cl Ag Cl Ag Cl Ag Cl Ag Cl Ag Cl Ag Cl Ag Cl Ag Cl Ag Cl Ag Cl Ag Cl Ag Cl Ag Cl Ag Cl Ag Cl Ag Cl Ag Cl Ag Cl Ag Cl Ag Cl Ag Cl Ag Cl Ag Cl Y Ge Y Ge Y Ge Y Ge Y Ge Y Ge Y Ge Y Ge Y Ge Y Ge Y Ge Y Ge", "substrate_atoms": 48, "positions_from_the_learned_potential_A": [[-1.94, 5.86, 6.82], [-3.88, 3.92, 6.61], [-3.87, 3.91, 9.39], [-1.92, 5.86, 9.52], [-1.95, 5.84, 12.24], [-3.89, 3.89, 12.24], [-3.89, 3.89, 14.99], [-1.95, 5.84, 14.99], [-1.95, 5.84, 17.74], [-3.89, 3.89, 17.74], [-3.89, 3.89, 20.49], [-1.95, 5.84, 20.49], [-1.62, 5.65, 23.38], [-3.45, 3.48, 23.34], [-3.23, 4.87, 25.7], [-4.65, 2.54, 26.46], [1.95, 1.97, 6.82], [0.01, 0.03, 6.61], [-7.76, 3.91, 9.39], [1.97, 1.97, 9.52], [1.95, 1.95, 12.24], [0.0, 0.0, 12.24], [0.0, 0.0, 14.99], [1.95, 1.95, 14.99], [1.95, 1.95, 17.74], [0.0, 0.0, 17.74], [0.0, 0.0, 20.49], [1.95, 1.95, 20.49], [-5.89, 4.79, 22.86], [-3.92, 6.87, 23.38], [2.73, 3.11, 27.18], [-6.21, 5.24, 25.49], [-1.94, 1.97, 6.82], [0.01, 3.92, 6.61], [0.02, 3.91, 9.39], [-1.92, 1.97, 9.52], [-1.95, 1.95, 12.24], [-0.0, 3.89, 12.24], [-0.0, 3.89, 14.99], [-1.95, 1.95, 14.99], [-1.95, 1.95, 17.74], [-0.0, 3.89, 17.74], [-0.0, 3.89, 20.49], [-1.95, 1.95, 20.49], [-1.3, 1.35, 22.96], [0.12, 3.66, 23.25], [-0.4, 3.63, 25.86], [-1.72, 1.22, 25.67], [-1.26, 5.0, 38.13], [-4.05, 4.07, 38.19], [-2.38, 2.39, 36.17], [0.47, 3.56, 36.17], [-1.26, 5.04, 34.17], [-4.09, 3.87, 34.15], [-2.38, 2.35, 32.21], [0.45, 3.52, 32.22], [-1.25, 5.02, 30.28], [-4.12, 3.84, 30.18], [-2.43, 2.36, 28.01], [0.33, 3.46, 28.35], [2.63, 3.05, 38.13], [-0.16, 2.12, 38.19], [-6.27, 4.33, 36.17], [-3.42, 5.5, 36.17], [2.63, 3.1, 34.17], [-0.2, 1.92, 34.15], [-6.27, 4.3, 32.21], [-3.44, 5.49, 32.22], [2.61, 3.06, 30.22], [-0.21, 1.85, 30.15], [-6.15, 4.25, 27.96], [-3.3, 5.37, 28.3]], "relaxed_positions_A": [[-1.94, 5.86, 6.82], [-3.88, 3.92, 6.61], [-3.87, 3.91, 9.39], [-1.92, 5.86, 9.52], [-1.95, 5.84, 12.24], [-3.89, 3.89, 12.24], [-3.89, 3.89, 14.99], [-1.95, 5.84, 14.99], [-1.95, 5.84, 17.74], [-3.89, 3.89, 17.74], [-3.89, 3.89, 20.49], [-1.95, 5.84, 20.49], [-1.62, 5.66, 23.47], [-3.47, 3.55, 23.29], [-3.29, 4.81, 25.76], [-4.71, 2.51, 26.35], [1.95, 1.97, 6.82], [0.01, 0.03, 6.61], [-7.76, 3.91, 9.39], [1.97, 1.97, 9.52], [1.95, 1.95, 12.24], [0.0, 0.0, 12.24], [0.0, 0.0, 14.99], [1.95, 1.95, 14.99], [1.95, 1.95, 17.74], [0.0, 0.0, 17.74], [0.0, 0.0, 20.49], [1.95, 1.95, 20.49], [-5.83, 4.9, 22.92], [-3.89, 6.97, 23.27], [2.71, 3.18, 27.27], [-6.2, 5.27, 25.48], [-1.94, 1.97, 6.82], [0.01, 3.92, 6.61], [0.02, 3.91, 9.39], [-1.92, 1.97, 9.52], [-1.95, 1.95, 12.24], [0.0, 3.89, 12.24], [0.0, 3.89, 14.99], [-1.95, 1.95, 14.99], [-1.95, 1.95, 17.74], [0.0, 3.89, 17.74], [0.0, 3.89, 20.49], [-1.95, 1.95, 20.49], [-1.39, 1.42, 23.01], [0.1, 3.69, 23.2], [-0.38, 3.63, 25.87], [-1.75, 1.26, 25.64], [-1.31, 4.91, 38.17], [-4.1, 3.99, 38.23], [-2.43, 2.3, 36.21], [0.42, 3.47, 36.22], [-1.31, 4.96, 34.21], [-4.15, 3.78, 34.19], [-2.4, 2.33, 32.23], [0.44, 3.53, 32.26], [-1.26, 5.03, 30.34], [-4.13, 3.87, 30.19], [-2.45, 2.38, 28.02], [0.29, 3.51, 28.37], [2.58, 2.97, 38.17], [-0.21, 2.04, 38.23], [-6.32, 4.25, 36.21], [-3.47, 5.42, 36.22], [2.58, 3.01, 34.21], [-0.26, 1.84, 34.19], [-6.3, 4.29, 32.23], [-3.45, 5.5, 32.26], [2.6, 3.07, 30.28], [-0.23, 1.87, 30.16], [-6.14, 4.26, 27.98], [-3.28, 5.39, 28.31]], "largest_force_eV_per_A": 0.031}, "notes_on_the_results": {"warnings": ["The Fermi level has reached r²SCAN's own conduction band, whose carriers hold it back, so the barriers are less sure. The edges are read just behind the relaxed atoms.", "A negative barrier's size isn't reliable, since the edges were corrected after the charge had settled, and the k-mesh misses the band's extremum. It means that there is little or no barrier, and that the other is about the gap.", "The joined cell has rearranged, moving an atom of Ag in AgCl by 1.9 Å, and another search could end elsewhere.", "The crystals have begun to react or mix, and the values include that. These atoms have lost at least half of their shortest bonds to their own crystal, and are bonded to the other: 1 Ag of AgCl (from Cl to Ge)."]}, "run_times": ["structure search with the learned potential PET-MAD and D3 (72 atoms): 128 s on 16 vCPUs (AMD EPYC).", "r²SCAN+rVV10 potentials and edges of a bulk crystal in our DFT code (2 atoms): 7 s on 16 vCPUs (Intel Xeon).", "HSE06 band edges of a bulk crystal in our DFT code (2 atoms): 9 s on 16 vCPUs (Intel Xeon).", "r²SCAN+rVV10 relaxation of a slab in our DFT code, 3 runs (24 to 72 atoms): 57 to 745 s each on 16 vCPUs (Intel Xeon).", "r²SCAN+rVV10 single point of a slab in our DFT code, 3 runs (24 to 72 atoms): 49 to 510 s each on 16 vCPUs (Intel Xeon)."]}